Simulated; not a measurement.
{"property": "nucleation of a metal on a surface: a small cluster, flat against heaped", "metal": "Pd", "atoms": 5, "substrate": "Ru(0001)", "series": ["Pd clusters on Ru(0001), by the number of atoms", "Clusters of 5 atoms on Ru(0001), by the metal", "Clusters of 5 Pd atoms, by the substrate"], "slab": "The slab was cut from the bulk crystal, and its lowest 32 atoms are held. Its cell has 64 atoms.", "method": "Plane-wave PAW DFT, with a dipole correction, a 3×3 k-mesh and 0.15 eV of Gaussian smearing, from which the energies are extrapolated to none. r²SCAN+rVV10 (cutoff 450 eV) chose the structures. RPBE (420 eV) and PBEsol (420 eV) relaxed those again wherever they give a value, with no wider search. Each of these has its own lattice constant, with r²SCAN+rVV10's c/a. In the DFT code each final energy had a search for lower electronic states with collinear spins, which doesn't try every magnetic order. There is no spin–orbit, zero-point or thermal term, and no vibrations were calculated. The free atom is in each method's lowest state, which needn't be the real atom's.", "search": "The learned potentials PET-MAD-S v1.6.0 and PET-OMat-S v1.0.0 (with D3) relaxed 200 random, grown and altered starts, and any that split or came within 4.3 Å of its periodic image was dropped. r²SCAN+rVV10 at 450 eV on a 2×2 k-mesh shifted off Γ began to relax 15 of their low structures, and went on with 4, of which 2 had the full settings. A potential also chose some of the relaxations' steps, but every structure here ends on DFT's own forces (at most 0.06 eV/Å, or 0.08 in the other relaxed methods).", "definitions": "A cluster is heaped if an atom sits on top of others, or stands over 1.2 Å above one and clearly further from the slab, so an upright one counts. Any other is called flat, and can be tilted, puckered or even three-dimensional. Either may be a saddle. One under which a bond of the slab has parted counts apart, as reacted. Reactions, alloying and defects weren't searched for. But for their difference, the energies are of the lower of flat and heaped, and a positive binding is a gain.", "known_errors": "This method missed our own marks against measurements. In r²SCAN+rVV10, dimers' binding on metals had a median error of 47% (0.09 eV; always guessing the measured median gives 34%), too strong in 6 of 14, with the right sign in 10 of 11 changes over 0.1 eV. Lone atoms' binding, nearly all on metals, had a median error of 26% (0.53 eV; always guessing the measured median gives 15%), too strong in 21 of 26, with the right sign in 48 of 62 changes over 0.1 eV. Whether the flat cluster of six is the lower gave the observed wetting in 50 of 59 pairs, and wrongly said 'wets' in 9 and 'does not wet' in 0, while guessing that metals alone are wetted gets 50. No nitride, silica or passivated face was among these. A search of twice the effort from another seed, on 25 random pairs of this sort, ended over 0.1 eV lower for 8 of 129 structures and as much higher for 1 (by at most 1.2 eV, or 11% of that one's binding against free atoms). It found 6 forms that the first hadn't, and missed 3. With a denser mesh (and a metal one layer thicker) or a wider sheet, the binding per atom of 12 clusters of four against free atoms moved by at most 0.09 eV (2%). Heaped less flat moved by at most 0.11 eV (10% of its mean size), but for one case whose new search missed the lowest heap, by 2.0 eV.", "doubts": ["Bulk Pd is magnetic in r²SCAN+rVV10 and RPBE, which the real metal isn't.", "Some of these results are doubtful; see the notes after them."], "energies_eV": {"heaped less flat, for the whole cluster (positive if flat is lower)": {"r²SCAN+rVV10": 1.45, "RPBE": 1.18, "PBEsol": 1.44}, "binding per atom, against lone adatoms": {"r²SCAN+rVV10": 0.31, "RPBE": 0.19, "PBEsol": 0.34}, "binding of the last atom, against a lone adatom": {"r²SCAN+rVV10": 0.53, "RPBE": 0.33, "PBEsol": 0.56}, "energy per atom over the bulk metal": {"r²SCAN+rVV10": 0.02, "RPBE": -0.17, "PBEsol": 0.0}, "binding per atom, against free atoms": {"r²SCAN+rVV10": 4.42, "RPBE": 3.26, "PBEsol": 4.45}, "binding against two clusters, of 3 and 2 atoms": {"r²SCAN+rVV10": 0.69, "RPBE": 0.42, "PBEsol": 0.73}}, "agreement_on_the_sign": {"heaped less flat, for the whole cluster (positive if flat is lower)": "all 3 methods agree", "binding per atom, against lone adatoms": "all 3 methods agree"}, "structures_in_r²SCAN+rVV10": {"surface_cell_ang": [[10.79, 0.0], [5.39, 9.34]], "flat": {"shape": "planar", "raised_atoms": 0, "distances_between_neighbours_ang": [2.73, 2.73, 2.74, 2.77, 2.77, 2.79, 2.79], "each_atom's_nearest_in_the_slab_ang": ["Ru 2.61, Ru 2.65, Ru 2.65", "Ru 2.61, Ru 2.65, Ru 2.65", "Ru 2.61, Ru 2.61, Ru 2.63", "Ru 2.65, Ru 2.65, Ru 2.66", "Ru 2.61, Ru 2.61, Ru 2.63"], "heights_over_the_clean_slab's_highest_atom_but_H_ang": [2.13, 2.13, 2.08, 2.15, 2.08], "largest_move_of_a_slab_atom_but_H_ang": 0.04, "bader_charge_e": -0.74, "atoms'_Hirshfeld_moments_muB": [0.0, 0.0, 0.0, 0.0, 0.0], "moment_of_the_cell_muB": 0.0, "work_function_eV": 4.51, "binding_within_the_cluster_lifted_off_and_frozen_eV": 7.88, "binding_of_that_frozen_cluster_to_the_slab_eV": 14.23, "distance_to_its_periodic_image_ang": 5.3, "atoms_from_its_middle_ang": ["Pd 1.94 0.46 0.02", "Pd 0.57 -1.91 0.02", "Pd -2.20 -1.88 -0.04", "Pd -0.85 0.49 0.04", "Pd 0.53 2.84 -0.03"], "nearest_slab_atoms_ang": ["Ru 1.90 2.05 -2.11", "Ru -0.82 -2.67 -2.11", "Ru -3.56 -2.65 -2.12", "Ru 0.52 4.41 -2.12", "Ru 3.24 -0.31 -2.12", "Ru 1.88 -2.65 -2.12", "Ru -2.21 -0.27 -2.11", "Ru -0.87 2.05 -2.11", "Ru 0.53 -0.30 -2.09"]}, "heaped": {"shape": "three-dimensional", "raised_atoms": 1, "distances_between_neighbours_ang": [2.63, 2.63, 2.64, 2.64, 2.74, 2.76, 2.87, 2.87], "each_atom's_nearest_in_the_slab_ang": ["Ru 2.58, Ru 2.67, Ru 2.69", "Ru 2.56, Ru 2.63, Ru 2.64", "Ru 4.10", "Ru 2.56, Ru 2.63, Ru 2.64", "Ru 2.58, Ru 2.67, Ru 2.69"], "heights_over_the_clean_slab's_highest_atom_but_H_ang": [2.16, 2.07, 3.85, 2.07, 2.16], "largest_move_of_a_slab_atom_but_H_ang": 0.06, "bader_charge_e": -0.56, "atoms'_Hirshfeld_moments_muB": [0.0, 0.0, 0.0, 0.0, 0.0], "moment_of_the_cell_muB": 0.0, "work_function_eV": 4.56, "binding_within_the_cluster_lifted_off_and_frozen_eV": 9.33, "binding_of_that_frozen_cluster_to_the_slab_eV": 11.33, "distance_to_its_periodic_image_ang": 7.0, "atoms_from_its_middle_ang": ["Pd -0.57 -1.91 -0.30", "Pd 0.54 1.91 -0.39", "Pd 0.04 0.03 1.39", "Pd 1.92 -0.49 -0.39", "Pd -1.94 0.46 -0.30"], "nearest_slab_atoms_ang": ["Ru -0.73 1.15 -2.48", "Ru 0.63 -1.21 -2.48", "Ru 0.67 3.55 -2.44", "Ru 3.41 -1.19 -2.44", "Ru 2.04 1.18 -2.44", "Ru -3.38 1.15 -2.45", "Ru -0.69 -3.50 -2.45", "Ru -2.01 -1.16 -2.44"]}}, "lone_adatom": {"binding_against_the_free_atom_eV": {"r²SCAN+rVV10": 4.11, "RPBE": 3.07, "PBEsol": 4.11}, "in_r²SCAN+rVV10": {"each_atom's_nearest_in_the_slab_ang": ["Ru 2.58, Ru 2.58, Ru 2.58"], "heights_over_the_clean_slab's_highest_atom_but_H_ang": [2.03], "largest_move_of_a_slab_atom_but_H_ang": 0.05, "bader_charge_e": -0.16, "atoms'_Hirshfeld_moments_muB": [0.0], "moment_of_the_cell_muB": 0.0, "work_function_eV": 4.82}}, "free_atom's_unpaired_electrons": {"r²SCAN+rVV10": 0.0, "RPBE": 0.0, "PBEsol": 0.0}, "bulk_metal_cohesive_energy_eV": {"r²SCAN+rVV10": 4.44, "RPBE": 3.09, "PBEsol": 4.44}, "clean_slab_in_r²SCAN+rVV10": {"work_function_eV": 5.15}, "other_runs": "Those of the lone adatom, the clean slab and the other references are in this pair's record of two atoms, and each smaller cluster's in its own.", "notes_on_the_results": {"doubts": ["With 4 Pd a learned potential gave a lower structure that came too near its periodic image, such as an endless chain, so a larger cell may hold a lower and longer shape."]}, "run_times": ["search for a cluster's structures on the learned potential PET-MAD-S v1.6.0 (69 atoms): 219 s on 8 vCPUs (Intel Xeon).", "search for a cluster's structures on the learned potential PET-OMat-S v1.0.0 (69 atoms): 161 s on 8 vCPUs (Intel Xeon).", "r²SCAN+rVV10 points of a first look at a cluster (first steps chosen on PET-MAD-S v1.6.0, corrected to them), in the DFT code, 8 runs (69 atoms): 76 to 292 s each on 8 vCPUs (AMD EPYC, AMD EPYC 9755, Intel Xeon).", "r²SCAN+rVV10 points of a first look at a cluster (first steps chosen on PET-OMat-S v1.0.0, corrected to them), in the DFT code, 7 runs (69 atoms): 79 to 217 s each on 8 vCPUs (AMD EPYC, Intel Xeon).", "r²SCAN+rVV10 points that relax a cluster (first steps chosen on PET-MAD-S v1.6.0, corrected to them), in the DFT code (69 atoms): 302 s on 8 vCPUs (Intel Xeon).", "r²SCAN+rVV10 points that relax a cluster, with the search for lower states (first steps chosen on PET-OMat-S v1.0.0, corrected to them), in the DFT code, 2 runs (69 atoms): 2,444 to 2,719 s each on 16 vCPUs (Intel Xeon).", "RPBE points that relax a cluster, with the search for lower states (first steps chosen on PET-OMat-S v1.0.0, corrected to them), in the DFT code, 2 runs (69 atoms): 585 to 935 s each on 16 vCPUs (Intel Xeon).", "PBEsol points that relax a cluster, with the search for lower states (first steps chosen on PET-OMat-S v1.0.0, corrected to them), in the DFT code, 2 runs (69 atoms): 258 to 374 s each on 16 vCPUs (AMD EPYC, Intel Xeon).", "r²SCAN+rVV10 single points of a cluster lifted off its slab, with the search for lower states, in the DFT code, 2 runs (5 atoms): 130 to 315 s each on 8 vCPUs (AMD EPYC 9755)."]}